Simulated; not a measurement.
{"series": "Adsorption of fluorinating gases on aminated monoclinic HfO₂(001), with 3.8 bridging NH₂ and 3.8 bridging OH per nm²", "what_changes": "the gas", "about": "These values are gathered from the members' own records, and the series may have further members that aren't given here. A pair of members is compared in the methods that have both. The methods disagree on it if two put it in opposite orders, each by more than any stated margin, and it's otherwise too close to tell if one is within that margin. Signs are counted likewise. A percentage is null where the mean size is within the margin. Agreement between methods doesn't show that they're right.", "quantities": [{"quantity": "adsorption energy, in eV", "methods_and_checks": ["Plane-wave PAW DFT, with one adsorbate in a periodic slab's cell. A learned potential proposed the poses, r²SCAN+rVV10 relaxed the best, and the other functionals took its lowest structure, which they relaxed again on metals and left as it was elsewhere, so another form may be lower in them. Each value is for the lowest structure found in which the adsorbate stays whole, counted from the clean slab and the free adsorbate, and is negative for binding. A member that reacted in every start, or in effect in its lowest structure, is missing. Reactions weren't searched for and no barrier was calculated, so a member with no remark on a lower product may be only metastable too. Members can also differ in their cell, as each one's coverage shows, and unlike surfaces in their slab's thickness and in how fully they're ended."], "members": [{"member": "HF", "note": "0.9 per nm²; H partly bonded to the surface's Hf at 2.75 Å, hydrogen-bonded; counted from a metastable form of the clean slab; the search also met a lower product of a reaction, at -2.19 eV in r²SCAN+rVV10; its class is unchecked against measurements", "r²SCAN+rVV10": -0.49, "rev-vdW-DF2": -0.4, "RPBE-D3": -0.39, "HSE06-D3": -0.42, "ωB97M-V": -0.38}, {"member": "NF3", "note": "0.9 per nm²; N partly bonded to the surface's Hf at 2.91 Å; counted from a metastable form of the clean slab; the search also met a lower product of a reaction, at -2.80 eV in r²SCAN+rVV10; its class is unchecked against measurements", "r²SCAN+rVV10": -0.39, "rev-vdW-DF2": -0.22, "RPBE-D3": -0.12, "HSE06-D3": -0.24, "ωB97M-V": -0.37}, {"member": "SF6", "note": "0.9 per nm²; F partly bonded to the surface's Hf at 2.96 Å; counted from a metastable form of the clean slab; its class is unchecked against measurements", "r²SCAN+rVV10": -0.36, "rev-vdW-DF2": -0.22, "RPBE-D3": -0.24, "HSE06-D3": -0.33, "ωB97M-V": -0.35}, {"member": "ClF3", "note": "0.9 per nm²; F bonded to the surface's Hf at 2.27 Å, hydrogen-bonded; counted from a metastable form of the clean slab; the search also met a lower product of a reaction, at -3.72 eV in r²SCAN+rVV10; its class is unchecked against measurements", "r²SCAN+rVV10": -0.88, "rev-vdW-DF2": -0.79, "RPBE-D3": -0.58, "HSE06-D3": -0.52, "ωB97M-V": -0.44}, {"member": "XeF2", "note": "0.9 per nm²; F bonded to the surface's Hf at 2.44 Å; counted from a metastable form of the clean slab; the search also met a lower product of a reaction, at -3.44 eV in r²SCAN+rVV10; its class is unchecked against measurements", "r²SCAN+rVV10": -0.63, "rev-vdW-DF2": -0.45, "RPBE-D3": -0.36, "HSE06-D3": -0.56, "ωB97M-V": -0.64}], "agreement": {"margin": 0.05, "all methods": {"on_each_member's_sign": {"agree": 5, "disagree": 0}, "on_each_pair's_order": {"agree": 5, "disagree": 1, "too_close_to_tell": 4}}, "rev-vdW-DF2 against r²SCAN+rVV10": {"on_each_member's_sign": {"agree": 5, "disagree": 0}, "on_each_pair's_order": {"agree": 8, "disagree": 0, "too_close_to_tell": 2}, "mean_difference": 0.134, "mean_absolute_difference_as_percent_of_the_mean_size": 24.4, "mean_absolute_difference_in_changes_between_members_as_percent_of_their_mean_size": 20.3}, "RPBE-D3 against r²SCAN+rVV10": {"on_each_member's_sign": {"agree": 5, "disagree": 0}, "on_each_pair's_order": {"agree": 8, "disagree": 0, "too_close_to_tell": 2}, "mean_difference": 0.212, "mean_absolute_difference_as_percent_of_the_mean_size": 38.5, "mean_absolute_difference_in_changes_between_members_as_percent_of_their_mean_size": 43.0}, "HSE06-D3 against r²SCAN+rVV10": {"on_each_member's_sign": {"agree": 5, "disagree": 0}, "on_each_pair's_order": {"agree": 8, "disagree": 0, "too_close_to_tell": 2}, "mean_difference": 0.136, "mean_absolute_difference_as_percent_of_the_mean_size": 24.7, "mean_absolute_difference_in_changes_between_members_as_percent_of_their_mean_size": 57.8}, "ωB97M-V against r²SCAN+rVV10": {"on_each_member's_sign": {"agree": 5, "disagree": 0}, "on_each_pair's_order": {"agree": 6, "disagree": 1, "too_close_to_tell": 3}, "mean_difference": 0.114, "mean_absolute_difference_as_percent_of_the_mean_size": 21.5, "mean_absolute_difference_in_changes_between_members_as_percent_of_their_mean_size": 78.1}}}]}